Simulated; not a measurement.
{"series": "The (010) films of TiSi2 (C54) with both faces ending in Si that, as cut, lies 0.72 Å above the next layer, of Ti, with H on the upper face", "what_changes": "the thickness", "about": "These values are gathered from the members' own records, and the series may have further members that aren't given here. A pair of members is compared in the methods that have both. The methods disagree on it if two put it in opposite orders, each by more than any stated margin, and it's otherwise too close to tell if one is within that margin. Signs are counted likewise. A percentage is null where the mean size is within the margin. Agreement between methods doesn't show that they're right.", "quantities": [{"quantity": "the ballistic conductance per area along [100], in 1/(fΩ m²)", "methods_and_checks": ["Plane-wave DFT in VASP, for perfect, free-standing cuts through the crystal, relaxed in r²SCAN, and scaled to each other method's lattice. The cover has one atom in each repeat of the bare film, or 4.9 per nm². It's perfectly ordered, so it changes the bands but scatters nothing. Its atoms lie 4.8 Å apart, in rows that are 4.3 Å apart and run at 0° to [100] and 61° to [10-1]. Sizes are nominal. The ballistic conductance counts the open channels at 300 K, and isn't a resistivity. It hasn't been checked against measurements."], "members": [{"member": "0.62 nm, of Ti3HSi6", "r²SCAN": 0.316, "PBEsol": 0.343, "RPBE": 0.325}, {"member": "1.24 nm, of Ti6HSi12", "r²SCAN": 0.507, "PBEsol": 0.523, "RPBE": 0.505}], "agreement": {"margin": 0.02, "all methods": {"on_each_member's_sign": {"agree": 2, "disagree": 0}, "on_each_pair's_order": {"agree": 1, "disagree": 0}}, "PBEsol against r²SCAN": {"on_each_member's_sign": {"agree": 2, "disagree": 0}, "on_each_pair's_order": {"agree": 1, "disagree": 0}, "mean_difference": 0.0215, "mean_absolute_difference_as_percent_of_the_mean_size": 5.2, "mean_absolute_difference_in_changes_between_members_as_percent_of_their_mean_size": 5.8}, "RPBE against r²SCAN": {"on_each_member's_sign": {"agree": 2, "disagree": 0}, "on_each_pair's_order": {"agree": 1, "disagree": 0}, "mean_difference": 0.0035, "mean_absolute_difference_as_percent_of_the_mean_size": 1.3, "mean_absolute_difference_in_changes_between_members_as_percent_of_their_mean_size": 5.8}}}, {"quantity": "the ballistic conductance per area along [10-1], in 1/(fΩ m²)", "methods_and_checks": ["Plane-wave DFT in VASP, for perfect, free-standing cuts through the crystal, relaxed in r²SCAN, and scaled to each other method's lattice. The cover has one atom in each repeat of the bare film, or 4.9 per nm². It's perfectly ordered, so it changes the bands but scatters nothing. Its atoms lie 4.8 Å apart, in rows that are 4.3 Å apart and run at 0° to [100] and 61° to [10-1]. Sizes are nominal. The ballistic conductance counts the open channels at 300 K, and isn't a resistivity. It hasn't been checked against measurements."], "members": [{"member": "0.62 nm, of Ti3HSi6", "r²SCAN": 0.325, "PBEsol": 0.346, "RPBE": 0.331}, {"member": "1.24 nm, of Ti6HSi12", "r²SCAN": 0.389, "PBEsol": 0.393, "RPBE": 0.385}], "agreement": {"margin": 0.02, "all methods": {"on_each_member's_sign": {"agree": 2, "disagree": 0}, "on_each_pair's_order": {"agree": 1, "disagree": 0}}, "PBEsol against r²SCAN": {"on_each_member's_sign": {"agree": 2, "disagree": 0}, "on_each_pair's_order": {"agree": 1, "disagree": 0}, "mean_difference": 0.0125, "mean_absolute_difference_as_percent_of_the_mean_size": 3.5, "mean_absolute_difference_in_changes_between_members_as_percent_of_their_mean_size": 26.6}, "RPBE against r²SCAN": {"on_each_member's_sign": {"agree": 2, "disagree": 0}, "on_each_pair's_order": {"agree": 1, "disagree": 0}, "mean_difference": 0.001, "mean_absolute_difference_as_percent_of_the_mean_size": 1.4, "mean_absolute_difference_in_changes_between_members_as_percent_of_their_mean_size": 15.6}}}, {"quantity": "the adsorption energy over half a molecule, in eV", "methods_and_checks": ["Plane-wave DFT in VASP, for perfect, free-standing cuts through the crystal, relaxed in r²SCAN, and scaled to each other method's lattice. The cover has one atom in each repeat of the bare film, or 4.9 per nm². It's perfectly ordered, so it changes the bands but scatters nothing. Its atoms lie 4.8 Å apart, in rows that are 4.3 Å apart and run at 0° to [100] and 61° to [10-1]. Sizes are nominal. The ballistic conductance counts the open channels at 300 K, and isn't a resistivity. It hasn't been checked against measurements."], "members": [{"member": "0.62 nm, of Ti3HSi6", "r²SCAN": -0.41, "PBEsol": -0.47, "RPBE": -0.25}, {"member": "1.24 nm, of Ti6HSi12", "r²SCAN": -0.4, "PBEsol": -0.46, "RPBE": -0.24}], "agreement": {"margin": 0.03, "all methods": {"on_each_member's_sign": {"agree": 2, "disagree": 0}, "on_each_pair's_order": {"agree": 0, "disagree": 0, "too_close_to_tell": 1}}, "PBEsol against r²SCAN": {"on_each_member's_sign": {"agree": 2, "disagree": 0}, "on_each_pair's_order": {"agree": 0, "disagree": 0, "too_close_to_tell": 1}, "mean_difference": -0.06, "mean_absolute_difference_as_percent_of_the_mean_size": 14.8, "mean_absolute_difference_in_changes_between_members_as_percent_of_their_mean_size": null}, "RPBE against r²SCAN": {"on_each_member's_sign": {"agree": 2, "disagree": 0}, "on_each_pair's_order": {"agree": 0, "disagree": 0, "too_close_to_tell": 1}, "mean_difference": 0.16, "mean_absolute_difference_as_percent_of_the_mean_size": 39.5, "mean_absolute_difference_in_changes_between_members_as_percent_of_their_mean_size": null}}}]}